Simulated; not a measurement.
{"formula": "In4B6O15", "space_group": "R3", "property": "Bader charges", "method": {"name": "r²SCAN, with Bader's analysis of the density", "program": "our DFT code", "known_error": "In our tests on over 100 crystals, our DFT code's and VASP's mean charges of an element differed by 0.01 e in the median, and by about 0.3 e at most, in perchlorates, where our DFT code's match a calculation with all the electrons."}, "notes": ["Sites are numbered by element in the order of the structure's list, and are given only where an element's atoms differ by 0.05 e or more.", "A Bader charge is not an oxidation state: in a salt it's usually smaller, and in an alloy it also counts how the atoms share the space.", "Our own script averages the atoms' charges, and gives any maximum of the density on a bond between two like atoms of a non-metal or metalloid to those atoms.", "The remaining notes are on the crystal's structure and ground state.", "The gap in r²SCAN is typically 20 to 30% too narrow, by our tests."], "structure": {"cell": {"a": 13.006, "c": 6.748}, "sites": [["In", "3a", 0, 0, 0], ["In", "9b", 0.0396, 0.7803, 0.0624], ["B", "9b", 0.1783, 0.051, 0.3234], ["B", "9b", 0.1884, 0.7168, 0.3219], ["O", "9b", 0.0447, 0.1476, 0.2064], ["O", "9b", 0.0753, 0.6871, 0.276], ["O", "9b", 0.1483, 0.1262, 0.8433], ["O", "9b", 0.1599, 0.0493, 0.5267], ["O", "9b", 0.1837, 0.7878, 0.9009]], "relaxed_in": "r²SCAN", "starting_structure": "a guess, made by putting other elements into another crystal's structure, and relaxing or resizing it with learned potentials"}, "values": {"mean_charges_e": {"In": 2.05, "B": 2.43, "O": -1.52}, "charges_of_unlike_sites_e": {"O1": -1.51, "O2": -1.5, "O3": -1.47, "O4": -1.64, "O5": -1.48}, "mean_basin_volumes_Å3": {"In": 11.6, "B": 1.6, "O": 15.9}}, "ground_state": {"method": "r²SCAN", "program": "our DFT code", "energy_above_hull_meV_per_atom": 100, "magnetic_order": "none"}, "notes_on_the_results": {"notes": ["The basins leave out 11% of the cell, where the density is under 0.001 electrons per bohr³."]}, "run_times": {"this_property": ["Our DFT code, r²SCAN single point with Bader charges (25 atoms, 135 k-points): 24 s on 16 vCPUs (AMD EPYC)."]}}